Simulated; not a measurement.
{"formula": "Sc5IrBi2", "space_group": "Pnma", "property": "orbital make-up of the electronic states", "method": {"name": "r²SCAN, with Löwdin's projections of the states", "program": "our DFT code", "known_error": "In our tests on 61 crystals, our DFT code and VASP agreed within 0.05 eV on a centre and 1 point on a share nine times in ten, but another choice of orbitals often changes a share by 10 to 60% of itself, and typically moves a centre by 0.1 eV, or by 0.3 for an early metal's d and 0.7 for a metal's p."}, "notes": ["Our DFT code projects the states on free atoms' orbitals, made orthogonal by Löwdin's method, and our own script averages over energy, so counts and shares are approximate.", "A shell's centre is the mean energy of the middle 80% of its filled states, over all its element's atoms, and its marks are the means around their 10% and 90% points. Its count includes its share of the bonds, so a formally empty shell has one too.", "Energies are from the Fermi level, and states are counted down to −12 eV, or −17 for Sc 3d, Bi 6s and Bi 6p. A shell may have gaps between its marks, so its centre is a mean and needn't be a level. Weight in a distant band can pull a mark far out, and the centre too.", "Densities of states are of both spins, and are converged to about 5%, except beside narrow peaks and in dips. Those at the Fermi level are averaged over about 0.1 eV, so beside a steep edge they take in its tail.", "The rest of the states lies in shells that aren't named, such as most elements' outer s, or in no orbital, as between the atoms. Most metals' empty p shells aren't projected on, so their neighbours' counts and shares take in part of that weight.", "The d shell of Sc is wide enough to take in part of the neighbours' states, so its weight in the filled states and at the Fermi level can be too high.", "These states are calculated without spin–orbit coupling, which would split Bi 6p and Ir 5d."], "caution": "The crystal's structure or ground state is in some doubt; see the notes after the results.", "structure": {"cell": {"a": 11.699, "b": 8.486, "c": 7.547}, "sites": [["Sc", "4c", -0.0016, 0.25, 0.0578], ["Sc", "4c", 0.2077, 0.25, 0.3359], ["Sc", "4c", 0.3106, 0.25, 0.8752], ["Sc", "8d", 0.0667, 0.0426, 0.674], ["Ir", "4c", 0.4914, 0.25, 0.0734], ["Bi", "8d", 0.1726, 0.5088, 0.0635]], "relaxed_in": "r²SCAN", "starting_structure": "a guess, made by putting other elements into another crystal's structure, and relaxing or resizing it with learned potentials"}, "values": {"filled_shells": {"Sc 3d": {"electrons_per_atom": 1.8, "centre_eV": -1.89, "lower_mark_eV": -4.4, "upper_mark_eV": -0.2}, "Ir 5d": {"electrons_per_atom": 8.0, "centre_eV": -3.04, "lower_mark_eV": -3.6, "upper_mark_eV": -2.4}, "Bi 6s": {"electrons_per_atom": 1.7, "centre_eV": -11.57, "lower_mark_eV": -12.0, "upper_mark_eV": -10.0}, "Bi 6p": {"electrons_per_atom": 4.0, "centre_eV": -3.14, "lower_mark_eV": -4.7, "upper_mark_eV": -1.7}}, "states_at_the_fermi_level_per_eV_per_atom": 0.64, "mean_states_per_eV_per_atom_in_ranges_from_the_fermi_level": {"−1.5 to 0 eV": 0.5, "−0.3 to 0 eV": 0.79, "0 to 0.3 eV": 0.62, "0 to 1.5 eV": 0.93}, "shares_at_the_fermi_level_percent": {"Sc 3d": 76, "Bi 6p": 4, "Ir 5d": 2, "the rest": 18}, "states_at_the_fermi_level_per_eV_per_atom_of_its_element": {"Sc 3d": 0.78, "Ir 5d": 0.11, "Bi 6s": 0.007, "Bi 6p": 0.091}}, "ground_state": {"method": "r²SCAN", "program": "our DFT code", "energy_above_hull_meV_per_atom": 0, "magnetic_order": "ferromagnetic", "kind_of_order_is_decided_in_this_method": false}, "notes_on_the_results": {"notes": ["Within 1.5 eV of the Fermi level the density of states, per eV and atom and averaged over about 0.1 eV, is highest (1.40) at the upper end of that range. Within 1.5 eV of the Fermi level it is lowest (0.031) at −1.40 eV.", "The remaining notes are on the crystal's structure and ground state.", "The magnetic order is undecided, since a rougher run with opposed spins, which are slight within the atomic spheres, ended near or below parallel spins and wasn't followed up. DFT often gives a metal weak moments that the real one lacks, so this one's may not be real."]}, "run_times": {"this_property": ["Our DFT code, r²SCAN single point with density of states (32 atoms, 75 k-points, 432-point k-mesh for the density of states, spin-polarised): 5.8 min on 16 vCPUs (AMD EPYC)."]}}